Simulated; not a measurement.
{"formula": "PdSi2", "space_group": "Cmce", "property": "Bader charges", "method": {"name": "r²SCAN, with Bader's analysis of the density", "program": "our DFT code", "known_error": "In our tests on over 100 crystals, our DFT code's and VASP's mean charges of an element differed by 0.01 e in the median, and by about 0.3 e at most, in perchlorates, where our DFT code's match a calculation with all the electrons."}, "notes": ["Sites are numbered by element in the order of the structure's list, and are given only where an element's atoms differ by 0.05 e or more.", "A Bader charge is not an oxidation state: in a salt it's usually smaller, and in an alloy it also counts how the atoms share the space.", "Our own script averages the atoms' charges, and gives any maximum of the density on a bond between two like atoms of a non-metal or metalloid to those atoms.", "Electrons between the atoms, as in an electride, count as an atom's unless the density has a maximum there."], "structure": {"cell": {"a": 11.125, "b": 5.776, "c": 5.762}, "sites": [["Pd", "8d", 0.1207, 0, 0], ["Si", "8e", 0.25, 0.2428, 0.25], ["Si", "8f", 0, 0.1469, 0.3523]], "relaxed_in": "r²SCAN", "starting_structure": "a guess, made by putting other elements into a known structure and scaling its cell"}, "values": {"mean_charges_e": {"Pd": -0.92, "Si": 0.46}, "charges_of_unlike_sites_e": {"Si1": 0.57, "Si2": 0.35}, "mean_basin_volumes_Å3": {"Pd": 17.5, "Si": 14.4}}, "ground_state": {"method": "r²SCAN", "program": "our DFT code", "energy_above_hull_meV_per_atom": 222, "magnetic_order": "none"}, "run_times": {"this_property": ["Our DFT code, r²SCAN single point with Bader charges (12 atoms, 432 k-points): 27 s on 4 vCPUs (AMD EPYC)."]}}